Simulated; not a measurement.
{"material": "C2/m SrBi₂O₄(100) on I4/mmm Ba₂ZrO₄(001)", "family": "junctions of semiconductors and insulators", "design": {"substrate": "Ba2ZrO4", "film": "SrBi2O4", "fit": 1}, "method": "One abrupt interface between two stoichiometric slabs in vacuum, at 0 K, with the film strained to the substrate. Indices are on the axes of each space group's standard setting. Each crystal was relaxed beforehand in r²SCAN+rVV10 in VASP. The learned potential PET-MAD ranked its faces and endings, and with D3 chose the arrangement, and but for magnetic metals and some other magnets set the film's thinning and inner displacements and each slab's far face, which DFT holds as they are. r²SCAN+rVV10 in our DFT code (PAW, 480 eV, dipole correction) relaxed up to 6 Å on each side of the interface, and the same atoms of each slab alone, for up to three pairs of endings. The values are those of the pair with the highest work of separation less the cost of its two cuts, which is the potential's less what the bare slabs gain in DFT. Band edges are those of the unstrained bulk crystals in HSE06, plus any spin–orbit shift from r²SCAN in VASP, lined up by the atoms' potentials in each slab's middle, and followed to the interface along any field there.", "check_against_measurements": {"summary": "The valence offsets were compared with published measurements on 103 pairs, whatever face was measured, and the conduction offsets on 40, many of them derived from measured gaps. They were 0.91 and 0.93 eV off (root mean square). Half of the valence offsets were within 0.38 eV, but 19 missed by over 1 eV, and the worst by 3.9 eV. Sorted afterwards, those with a face that is said to be made neutral by a partly filled plane, or with a warning of a field, did no better than predicting no change, and those with a gap of over 6 eV were about 1.2 eV off. The work and the dipole are unchecked. About a fifth of the library was added after this comparison: most of its magnets, ordered alloys and semimetals, every crystal of over 24 atoms, and those with Pr, Nd or a noble gas.", "properties": {"valence offset": {"bar": "missed, with a mean error in a change of 0.92 eV, against a bar of 0.35 and 1.76 for predicting no change", "least_change_taken_as_resolved": "0.95 eV"}, "conduction offset": {"bar": "missed, with a mean error in a change of 0.70 eV, against a bar of 0.35 and 1.42 for predicting no change", "least_change_taken_as_resolved": "0.95 eV"}}}, "known_limit": "Our DFT code often warns that a k-mesh, which is shifted off Γ, lacks the crystal's symmetry. For 107 bulk crystals with that warning, the HSE06 gaps were within 0.1 eV of VASP's. Its effect on the slabs is untested.", "warnings": ["Nothing tests how far the two crystals would react in time, or whether this interface could be grown. Other faces, endings or oxygen contents can give very different values."], "substrate": {"formula": "Ba2ZrO4", "space_group": "I4/mmm", "lattice_lengths_A": [4.182, 4.182, 13.431], "face": "(001)", "cells_in_the_ending": 1, "outer_planes_before_relaxing": "BaO, ZrO₂ at 2.1 Å", "on_the_relaxed_bare_face": "each element's outermost atom lies at a depth of 0.0 Å for O, 0.1 Å for Ba and 2.1 Å for Zr", "hse06_gap_eV": 4.61, "r2scan_rvv10_gap_without_spin_orbit_coupling_eV": 3.61, "spin_orbit_coupling_included": true, "bare_ionisation_energy_eV": 4.77, "bare_electron_affinity_eV": 0.16}, "film": {"formula": "SrBi2O4", "space_group": "C2/m", "lattice_lengths_A": [19.207, 4.337, 6.036], "face": "(100)", "cells_in_the_ending": 1, "outer_planes_before_relaxing": "BiO₂, Bi at 0.4 Å, O at 1.9 Å, O at 2.5 Å", "on_the_relaxed_bare_face": "each element's outermost atom lies at a depth of 0.0 Å for Bi, 0.2 Å for O and 3.1 Å for Sr", "note": "The lattice lengths are the unstrained crystal's, and the bare levels the strained film's.", "hse06_gap_eV": 3.53, "r2scan_rvv10_gap_without_spin_orbit_coupling_eV": 2.99, "spin_orbit_coupling_included": true, "bare_ionisation_energy_eV": 5.41, "bare_electron_affinity_eV": 1.88}, "fit": "2 cells of SrBi₂O₄(100) on 3 of Ba₂ZrO₄(001), with [010] along [010], in 52.5 Å² and 119 atoms; the film is strained by +3.9% and −3.6% in the plane and +0.5% along its normal", "values": {"valence_offset_eV": -0.58, "conduction_offset_eV": -1.65, "work_of_separation_J_per_m2": 0.37, "shortest_distance_across_A": 3.07, "interface_dipole_eV": 0.06, "alignment": "staggered (type II), with the lower conduction edge in SrBi₂O₄ and the higher valence edge in Ba₂ZrO₄"}, "standard_errors": {}, "definitions": {"valence_offset_eV": "The film's valence edge less the substrate's.", "conduction_offset_eV": "The film's conduction edge less the substrate's.", "work_of_separation_J_per_m2": "The energy to part the interface into two relaxed slabs, with the film still strained.", "shortest_distance_across_A": "The shortest distance between an atom of the substrate and one of the film.", "interface_dipole_eV": "How far joining raises the film's levels against the substrate's, from where a common vacuum level puts them."}, "search": ["the learned potential PET-MAD, with D3's dispersion, relaxed 32 placings, and has a work of separation of 0.45 J/m² for this one", "Ba₂ZrO₄ ends, before relaxing and in one cell of its face, in BaO, ZrO₂ at 2.1 Å", "SrBi₂O₄ ends, before relaxing and in one cell of its face, in BiO₂, Bi at 0.4 Å, O at 1.9 Å, O at 2.5 Å"], "other_endings": [], "bonding": "shortest distance across 3.07 Å (O–Ba, the film's atom first); contacts within 1.17 times their covalent radii and 0.7 Å of both atoms' shortest: O–Ba 3.8 per nm² at 3.07–3.14 Å, Bi–Ba 3.8 per nm² at 3.50–3.58 Å", "structure": {"cell_A": [[4.182, 0.0, 0.0], [0.0, 12.545, 0.0], [0.0, 0.0, 50.4]], "symbols": "O Ba Zr O O Ba O O Ba Zr O O Ba O O Ba Zr O O Ba O O Ba Zr O O Ba O O Ba Zr O O Ba O O Ba Zr O O Ba O O Ba Zr O O Ba O O Ba Zr O O Ba O O Ba Zr O O Ba O Bi O O Bi O O Sr Sr O O Bi O O Bi Bi O O Bi O O Sr Sr O O Bi O O Bi Bi O O Bi O O Sr Sr O O Bi O O Bi Bi O O Bi O O Sr Sr O O Bi O O Bi", "substrate_atoms": 63, "positions_from_the_learned_potential_A": [[4.17, 0.0, 6.71], [2.09, 2.09, 6.83], [4.18, 0.0, 8.77], [2.09, 12.54, 8.78], [4.18, 2.09, 8.78], [2.09, 2.09, 10.78], [4.18, 0.01, 10.92], [2.09, 2.09, 13.39], [0.0, 0.0, 13.52], [2.09, 2.09, 15.51], [0.0, 2.09, 15.51], [2.09, 0.0, 15.51], [0.0, 0.0, 17.49], [2.09, 2.09, 17.62], [0.01, 12.52, 20.06], [2.09, 2.12, 20.26], [0.0, 0.02, 22.23], [2.1, 12.52, 22.2], [0.0, 2.08, 22.18], [2.08, 2.09, 24.3], [0.02, 12.51, 24.27], [4.17, 4.19, 6.71], [2.09, 6.28, 6.83], [4.18, 4.18, 8.77], [2.09, 4.18, 8.78], [4.18, 6.27, 8.78], [2.09, 6.27, 10.78], [4.18, 4.19, 10.92], [2.09, 6.27, 13.39], [0.0, 4.18, 13.52], [2.09, 6.27, 15.51], [0.0, 6.27, 15.51], [2.09, 4.18, 15.51], [0.0, 4.18, 17.49], [2.09, 6.27, 17.62], [0.01, 4.2, 20.09], [2.09, 6.22, 20.24], [4.18, 4.18, 22.3], [2.09, 4.18, 22.23], [0.0, 6.27, 22.27], [2.09, 6.43, 24.22], [0.01, 4.06, 24.33], [4.17, 8.37, 6.71], [2.09, 10.46, 6.83], [4.18, 8.37, 8.77], [2.09, 8.36, 8.78], [4.18, 10.46, 8.78], [2.09, 10.45, 10.78], [4.18, 8.37, 10.92], [2.09, 10.45, 13.39], [0.0, 8.36, 13.52], [2.09, 10.45, 15.51], [0.0, 10.45, 15.51], [2.09, 8.36, 15.51], [0.0, 8.36, 17.49], [2.09, 10.45, 17.62], [0.0, 8.32, 20.06], [2.09, 10.49, 20.22], [0.0, 8.36, 22.18], [2.09, 8.36, 22.2], [0.0, 10.45, 22.18], [2.09, 10.45, 24.1], [0.0, 8.38, 24.26], [2.06, 10.31, 43.69], [4.15, 9.6, 43.37], [2.06, 8.16, 43.49], [4.15, 7.41, 43.32], [2.06, 10.98, 41.77], [4.15, 7.43, 41.31], [4.15, 9.86, 40.63], [2.06, 0.31, 40.12], [2.06, 9.0, 39.47], [4.15, 11.75, 38.95], [2.06, 9.08, 37.46], [4.15, 8.34, 37.25], [2.06, 0.63, 37.35], [4.15, 12.46, 37.03], [4.15, 9.51, 34.11], [2.06, 8.8, 33.79], [4.15, 7.36, 33.88], [2.06, 0.34, 33.68], [4.15, 10.23, 32.19], [2.06, 0.45, 31.67], [2.06, 9.11, 30.97], [4.15, 12.14, 30.56], [4.15, 8.21, 29.62], [2.06, 11.07, 29.43], [4.15, 8.08, 27.58], [2.06, 7.3, 27.09], [4.15, 12.36, 27.88], [2.06, 11.64, 27.49], [2.06, 4.04, 43.69], [4.15, 3.33, 43.37], [2.06, 1.88, 43.49], [4.15, 1.14, 43.32], [2.06, 4.7, 41.77], [4.15, 1.16, 41.31], [4.15, 3.58, 40.63], [2.06, 6.59, 40.12], [2.06, 2.72, 39.47], [4.15, 5.47, 38.95], [2.06, 2.81, 37.46], [4.15, 2.07, 37.25], [2.06, 6.9, 37.35], [4.15, 6.19, 37.03], [4.15, 3.24, 34.11], [2.06, 2.53, 33.79], [4.15, 1.09, 33.88], [2.06, 6.62, 33.68], [4.15, 3.95, 32.19], [2.06, 6.73, 31.66], [2.06, 2.85, 31.07], [4.15, 5.86, 30.53], [4.15, 2.0, 29.78], [2.06, 4.74, 29.47], [4.15, 1.98, 27.77], [2.06, 1.27, 27.27], [4.15, 5.91, 27.77], [2.06, 5.13, 27.5]], "relaxed_positions_A": [[4.17, 0.0, 6.71], [2.09, 2.09, 6.83], [4.18, 0.0, 8.77], [2.09, 12.54, 8.78], [4.18, 2.09, 8.78], [2.09, 2.09, 10.78], [4.18, 0.01, 10.92], [2.09, 2.09, 13.39], [0.0, 0.0, 13.52], [2.09, 2.09, 15.51], [0.0, 2.09, 15.51], [2.09, 0.0, 15.51], [0.0, 0.0, 17.49], [2.09, 2.09, 17.62], [0.01, 12.53, 20.1], [2.09, 2.12, 20.25], [0.0, 0.02, 22.25], [2.09, 12.53, 22.23], [0.0, 2.08, 22.24], [2.08, 2.09, 24.28], [0.01, 12.5, 24.32], [4.17, 4.19, 6.71], [2.09, 6.28, 6.83], [4.18, 4.18, 8.77], [2.09, 4.18, 8.78], [4.18, 6.27, 8.78], [2.09, 6.27, 10.78], [4.18, 4.19, 10.92], [2.09, 6.27, 13.39], [0.0, 4.18, 13.52], [2.09, 6.27, 15.51], [0.0, 6.27, 15.51], [2.09, 4.18, 15.51], [0.0, 4.18, 17.49], [2.09, 6.27, 17.62], [0.0, 4.19, 20.13], [2.09, 6.22, 20.23], [4.18, 4.18, 22.31], [2.09, 4.18, 22.26], [0.0, 6.27, 22.27], [2.09, 6.41, 24.19], [0.01, 4.1, 24.36], [4.17, 8.37, 6.71], [2.09, 10.46, 6.83], [4.18, 8.37, 8.77], [2.09, 8.36, 8.78], [4.18, 10.46, 8.78], [2.09, 10.45, 10.78], [4.18, 8.37, 10.92], [2.09, 10.45, 13.39], [0.0, 8.36, 13.52], [2.09, 10.45, 15.51], [0.0, 10.45, 15.51], [2.09, 8.36, 15.51], [0.0, 8.36, 17.49], [2.09, 10.45, 17.62], [-0.0, 8.33, 20.09], [2.09, 10.49, 20.21], [-0.0, 8.36, 22.18], [2.09, 8.36, 22.21], [0.0, 10.45, 22.21], [2.09, 10.43, 24.09], [-0.0, 8.36, 24.29], [2.06, 10.31, 43.66], [4.15, 9.6, 43.34], [2.06, 8.16, 43.46], [4.15, 7.41, 43.29], [2.06, 10.98, 41.74], [4.15, 7.43, 41.28], [4.15, 9.86, 40.6], [2.06, 0.31, 40.09], [2.06, 9.0, 39.44], [4.15, 11.75, 38.92], [2.06, 9.08, 37.43], [4.15, 8.34, 37.22], [2.06, 0.63, 37.32], [4.15, 12.46, 36.99], [4.15, 9.51, 34.08], [2.06, 8.8, 33.76], [4.15, 7.36, 33.85], [2.06, 0.34, 33.64], [4.15, 10.23, 32.16], [2.06, 0.45, 31.64], [2.06, 9.1, 30.92], [4.15, 12.14, 30.51], [4.15, 8.22, 29.61], [2.06, 11.08, 29.39], [4.15, 8.09, 27.55], [2.06, 7.3, 27.12], [4.15, 12.37, 27.87], [2.06, 11.66, 27.46], [2.06, 4.04, 43.66], [4.15, 3.33, 43.34], [2.06, 1.88, 43.46], [4.15, 1.14, 43.29], [2.06, 4.7, 41.74], [4.15, 1.16, 41.28], [4.15, 3.58, 40.6], [2.06, 6.59, 40.09], [2.06, 2.72, 39.44], [4.15, 5.47, 38.92], [2.06, 2.81, 37.43], [4.15, 2.07, 37.22], [2.06, 6.9, 37.32], [4.15, 6.19, 36.99], [4.15, 3.24, 34.08], [2.06, 2.53, 33.76], [4.15, 1.08, 33.85], [2.06, 6.62, 33.64], [4.15, 3.95, 32.16], [2.06, 6.72, 31.64], [2.06, 2.85, 31.02], [4.15, 5.86, 30.47], [4.15, 2.01, 29.77], [2.06, 4.74, 29.43], [4.15, 1.99, 27.75], [2.06, 1.28, 27.31], [4.16, 5.91, 27.76], [2.06, 5.14, 27.45]], "largest_force_eV_per_A": 0.074}, "run_times": ["structure search with the learned potential PET-MAD and D3 (119 atoms): 337 s on 16 vCPUs (AMD EPYC).", "r²SCAN+rVV10 potentials and edges of a bulk crystal in our DFT code, 2 runs (7 to 14 atoms): 8 to 9 s each on 16 vCPUs (AMD EPYC).", "HSE06 band edges of a bulk crystal in our DFT code, 2 runs (7 to 14 atoms): 9 to 13 s each on 16 vCPUs (AMD EPYC).", "r²SCAN+rVV10 relaxation of a slab in our DFT code, 3 runs (56 to 119 atoms): 27 to 394 s each on 16 vCPUs (AMD EPYC).", "r²SCAN+rVV10 single point of a slab in our DFT code, 3 runs (56 to 119 atoms): 18 to 98 s each on 16 vCPUs (AMD EPYC)."]}